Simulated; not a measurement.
{"title": "N (adatom) + P (top layer) → N (top layer) + P (adatom), on GaP(110)", "sort": "incorporation of an adatom", "process": "epitaxy on GaP from the vapour, or its doping, pretreatment or contamination", "equation": "N (adatom) + P (top layer) → N (top layer) + P (adatom)", "surface": "GaP(110): unreconstructed, and the face of cleavage rather than the usual one of growth. It is clean.", "series": [{"series": "incorporation of an adatom, as the dopant changes (its sublattice: anion sites; crystal: GaP; face: (110); cover: none)", "what_changes": "the dopant", "here": "N"}, {"series": "incorporation of an adatom, as the crystal changes (dopant: N; its sublattice: anion sites; face: (110); cover: none)", "what_changes": "the crystal", "here": "GaP"}], "method": {"slab": "The slab has 5 atomic layers, and was built at the bulk's r²SCAN+rVV10 lattice constants. Its lowest layer is held, as is the underside's ending of H. The top's reconstruction and cover were chosen, and weren't tested against others. For this record DFT relaxed all but the 24 held atoms of the slab's 73 (Ga₃₀P₃₀NH₁₂), in a periodic cell of 11.53 by 10.87 Å at 90° (1.25 nm²) that is 22.5 Å high.", "dft": "Plane-wave PAW DFT in our DFT code, with a cutoff of 510 eV (around which the plane waves fade out), a 2×2 mesh of k-points shifted from Γ by 0.5 and 0.5 of a step, Gaussian smearing of 0.02 eV and a dipole correction. Structures were converged on r²SCAN+rVV10's own forces, to 0.03 eV/Å unless a doubt says otherwise, by our optimiser, in which a learned potential only chooses the next point. Each energy is then a single point with a search for lower electronic states, magnetic ones included. The values in HSE06-D3(BJ), rev-vdW-DF2, RPBE and ωB97M-V are such single points on r²SCAN+rVV10's structures, and not those methods' own minima or saddles. RPBE has no dispersion term, so can put a state that dispersion binds, as it does a large adsorbed molecule, far too high.", "search": "Where a state's sites or forms were searched, that was done with the potential PET-MAD (PET-MAD-S 1.6, learned from r²SCAN without spin), with D3(BJ) added. DFT relaxed the lowest few, and its lowest is given, passing over any that were seen to have split or swapped atoms. A lower form may exist."}, "known_errors": ["This sort of energy hasn't been checked against measurements.", "On our structures, mostly of non-metals, VASP's single points repeated 133 of r²SCAN+rVV10's barriers to 0.008 eV on average (1% of their mean size), and 159 reaction energies to 0.012 eV (1%). A finer k-mesh moved such values by under 0.01 eV on average (under 1%), and by 0.17 eV at most.", "Energies are electronic ones, extrapolated to no smearing, with no zero-point, thermal or entropy terms and no spin–orbit coupling. They hold for this slab and coverage, and the slab's size wasn't varied for this case."], "doubts": ["Some of these results are doubtful; see the notes after them."], "values": [{"quantity": "incorporation energy", "definition": "The change in energy as an adatom of N and one P atom of the top layer swap roles, which is negative where that is favoured. Each adatom is in the lowest place that was found near the site, other than those in which it enters the lattice, which can be lower. The displaced atom is kept out of the dopant's own bonds, where it can lie lower. No path between the two was calculated.", "eV": {"r²SCAN+rVV10": -0.26, "HSE06-D3(BJ)": -0.22, "rev-vdW-DF2": -0.25, "RPBE": -0.27}, "agreement": "The slab's 3 methods with dispersion agree on the sign, and span 0.04 eV, or 15% of r²SCAN+rVV10's value. RPBE, without dispersion, has the same sign as r²SCAN+rVV10."}], "states": {"about": "All of these are r²SCAN+rVV10's, unless a key names another method. An atom's number is its place in the cell, and a bonded neighbour is any atom within about 1.3 times the sum of the covalent radii, which at a saddle can be a mere contact. Atoms' moments are Hirshfeld's. A slab's gap and edges are those of the whole thin slab at its k-points, surface states and underside included, so they aren't the material's own. Those points omit Γ, so they can overstate even the slab's gap, and serve only to compare states. The dipole is the whole cell's, and is positive where its positive end is on top.", "each": [{"state": "N as an adatom", "formula": "Ga₃₀P₃₀NH₁₂", "forms_relaxed_by_dft": 2, "bonded_neighbours_Å": {"N73": "P2 1.62, Ga4 1.83", "P2": "N73 1.62, Ga5 2.30, Ga14 2.42"}, "bader_charges_e": {"N73": -1.58, "P2": 0.53}, "moments_muB": {"cell": 1.0, "N73": 0.43, "P2": 0.26}, "gap_eV": {"r²SCAN+rVV10": 1.14, "HSE06-D3(BJ)": 1.72}, "band_edges_from_the_vacuum_eV": {"r²SCAN+rVV10": {"highest_filled": -5.5, "lowest_empty": -4.37}, "HSE06-D3(BJ)": {"highest_filled": -5.78, "lowest_empty": -4.06}}, "dipole_e_Å": -0.32, "positions_Å": "P2 4.13 1.20 15.23; Ga4 1.63 2.56 14.73; Ga5 6.07 2.27 14.59; Ga14 3.83 -0.01 13.15; N73 3.20 2.46 15.67"}, {"state": "N in the top layer, and the P atom that it displaced as an adatom nearby", "formula": "Ga₃₀P₃₀NH₁₂", "forms_relaxed_by_dft": 8, "bonded_neighbours_Å": {"P73": "P1 2.16, Ga6 2.28", "N2": "Ga4 1.85, Ga5 1.85, Ga14 1.92"}, "bader_charges_e": {"P73": -0.26, "N2": -1.55}, "moments_muB": {"cell": 1.0, "P73": 0.63, "P1": 0.13}, "gap_eV": {"r²SCAN+rVV10": 1.24, "HSE06-D3(BJ)": 1.73}, "band_edges_from_the_vacuum_eV": {"r²SCAN+rVV10": {"highest_filled": -5.51, "lowest_empty": -4.27}, "HSE06-D3(BJ)": {"highest_filled": -5.75, "lowest_empty": -4.02}}, "dipole_e_Å": -0.24, "positions_Å": "P1 0.49 0.98 15.25; N2 4.00 1.31 14.44; Ga4 2.34 2.12 14.46; Ga5 -5.89 2.17 14.40; Ga6 -2.26 2.57 14.88; Ga14 3.90 -0.04 13.08; P73 -0.42 2.68 16.22"}]}, "notes_on_the_results": {"doubts": ["The slab is bonded otherwise in the state “N in the top layer, and the P atom that it displaced as an adatom nearby” than in “N as an adatom” (P1–Ga6 parted), so the energy between them includes that rebuilding."]}, "run_times": ["relaxations with the learned potential PET-MAD and D3(BJ), 2 runs (73 atoms): 83 to 87 s each on 8 vCPUs (AMD EPYC, Intel Xeon).", "r²SCAN+rVV10 relaxation in our DFT code, with the learned potential PET-MAD choosing the steps, 10 runs (73 atoms): 188 to 490 s each on 16 vCPUs (AMD EPYC, Intel Xeon).", "r²SCAN+rVV10 single point in our DFT code, with a search for lower electronic states, 10 runs (73 atoms): 136 to 522 s each on 16 vCPUs (Intel Xeon).", "rev-vdW-DF2 single point in our DFT code, with a search for lower electronic states, 2 runs (73 atoms): 80 to 151 s each on 16 vCPUs (AMD EPYC).", "RPBE single point in our DFT code, with a search for lower electronic states, 2 runs (73 atoms): 67 to 186 s each on 16 vCPUs (AMD EPYC, Intel Xeon).", "HSE06-D3(BJ) single point in our DFT code, with a search for lower electronic states, 2 runs (73 atoms): 18 to 23 s each on one H100.", "ωB97M-V single point in our DFT code, with a search for lower electronic states (73 atoms): 44 s on one H100."]}